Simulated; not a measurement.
{"formula": "PtAl4B", "space_group": "I4_1/amd", "property": "orbital make-up of the electronic states", "method": {"name": "r²SCAN, with Löwdin's projections of the states", "program": "our DFT code", "known_error": "In our tests on 61 crystals, our DFT code and VASP agreed within 0.05 eV on a centre and 1 point on a share nine times in ten, but another choice of orbitals often changes a share by 10 to 60% of itself, and typically moves a centre by 0.1 eV, or by 0.3 for an early metal's d and 0.7 for a metal's p."}, "notes": ["Our DFT code projects the states on free atoms' orbitals, made orthogonal by Löwdin's method, and our own script averages over energy, so counts and shares are approximate.", "A shell's centre is the mean energy of the middle 80% of its filled states, over all its element's atoms, and its marks are the means around their 10% and 90% points. Its count includes its share of the bonds, so a formally empty shell has one too.", "Energies are from the Fermi level, and states are counted down to −12 eV, or −17 for Al 3p and B 2p. A shell may have gaps between its marks, so its centre is a mean and needn't be a level. Weight in a distant band can pull a mark far out, and the centre too.", "Densities of states are of both spins, and are converged to about 5%, except beside narrow peaks and in dips. Those at the Fermi level are averaged over about 0.1 eV, so beside a steep edge they take in its tail.", "The rest of the states lies in shells that aren't named, such as most elements' outer s, or in no orbital, as between the atoms. Most metals' empty p shells aren't projected on, so their neighbours' counts and shares take in part of that weight.", "These states are calculated without spin–orbit coupling, which would split Pt 5d."], "values": {"filled_shells": {"Pt 5d": {"electrons_per_atom": 9.0, "centre_eV": -4.98, "lower_mark_eV": -6.4, "upper_mark_eV": -3.3}, "Al 3p": {"electrons_per_atom": 1.9, "centre_eV": -4.52, "lower_mark_eV": -9.4, "upper_mark_eV": -0.9}, "B 2p": {"electrons_per_atom": 2.9, "centre_eV": -3.81, "lower_mark_eV": -7.5, "upper_mark_eV": -1.2}}, "states_at_the_fermi_level_per_eV_per_atom": 0.31, "mean_states_per_eV_per_atom_in_ranges_from_the_fermi_level": {"−1.5 to 0 eV": 0.25, "−0.3 to 0 eV": 0.27, "0 to 0.3 eV": 0.29, "0 to 1.5 eV": 0.12}, "shares_at_the_fermi_level_percent": {"Al 3p": 59, "B 2p": 13, "Pt 5d": 8, "the rest": 21}, "states_at_the_fermi_level_per_eV_per_atom_of_its_element": {"Pt 5d": 0.14, "Al 3p": 0.28, "B 2p": 0.24}}, "structure": {"origin_choice": 2, "cell": {"a": 5.676, "c": 11.27}, "sites": [["Pt", "4a", 0, 0.75, 0.125], ["Al", "16f", 0.2633, 0, 0], ["B", "4b", 0, 0.25, 0.375]], "relaxed_in": "r²SCAN", "starting_structure": "a guess, made by putting other elements into another crystal's structure, and relaxing or resizing it with learned potentials"}, "ground_state": {"method": "r²SCAN", "program": "our DFT code", "energy_above_hull_meV_per_atom": 19, "magnetic_order": "none"}, "notes_on_the_results": {"notes": ["Within 1.5 eV of the Fermi level the density of states, per eV and atom and averaged over about 0.1 eV, is highest (0.32) at +0.05 eV. Unaveraged, it is under 0.002, as in a gap or a very light band, from about +1.12 to +1.32 eV."]}, "run_times": {"this_property": ["Our DFT code, r²SCAN single point with density of states (12 atoms, 7×7×7 k-mesh, 13×13×13 k-mesh for the density of states): 13 s on 16 vCPUs (AMD EPYC)."]}}